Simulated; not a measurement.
{"material": "amorphous Si₉₁Ti₉ oxynitride with 37% N", "family": "silicate, aluminate and oxynitride glasses", "design": {"Al": 0, "Mg": 0, "Sr": 0, "La": 0, "Y": 0, "Sc": 0, "Ta": 0, "Ti": 9, "nitrogen": 37}, "nominal_atomic_percent": {"Si": 33.86, "Ti": 3.35, "O": 39.56, "N": 23.23}, "method": "One small cell of this glass, which a learned potential quenched from the melt. r²SCAN in the DFT code relaxed the atoms without spin, in a cell whose volume the potential had set, and HSE06 was run on the result. A gap lies between a cell's highest filled and lowest empty levels at Γ, so tail and defect states count. The formation energy is from the elements' crystals and O₂ and N₂ molecules, with no correction. The quench is many orders of magnitude faster than any real melt's, and the glass has no hydrogen or pores, so a deposited film may be denser or lighter. This composition may crystallise, unmix or lose nitrogen when it is really melted.", "check_against_measurements": "None of these values has been checked against measurements.", "atoms_in_the_cell": {"N": 18, "O": 31, "Si": 26, "Ti": 3}, "shows_crystalline_order": false, "formation_energy_ev_per_atom": -2.128, "r2scan_gap_ev": 1.893, "hse06_gap_ev": 2.983, "relaxation": {"converged": true, "steps": 9, "energy_change_ev": -0.181, "largest_force_left_ev_per_angstrom": 0.042}, "structure_from_the_learned_potential": {"cubic_cell_side_angstrom": 10.025, "positions_angstrom": {"N": [[4.727, 0.101, 6.332], [0.901, 9.566, 0.11], [0.541, 5.616, 0.974], [8.405, 0.887, 0.244], [2.431, 5.815, 6.541], [8.851, 7.862, 0.348], [2.988, 0.014, 8.587], [9.133, 3.894, 8.743], [0.494, 2.71, 0.417], [3.75, 9.629, 1.225], [5.474, 1.054, 9.593], [8.016, 7.882, 4.468], [9.074, 5.429, 3.738], [2.772, 8.481, 5.158], [2.696, 5.691, 4.087], [5.329, 8.92, 3.646], [2.187, 7.249, 9.247], [7.278, 6.865, 2.128]], "O": [[5.431, 7.815, 6.089], [6.485, 8.97, 0.647], [4.016, 2.335, 7.722], [9.064, 9.436, 2.485], [0.963, 3.838, 5.337], [4.303, 5.678, 8.397], [0.997, 8.835, 7.273], [1.41, 0.703, 2.31], [9.361, 1.374, 7.847], [1.625, 7.938, 1.938], [7.259, 9.552, 7.31], [8.896, 5.845, 6.484], [2.223, 3.067, 2.566], [9.714, 2.55, 3.066], [3.394, 6.084, 1.51], [5.102, 8.612, 8.659], [6.497, 6.405, 9.645], [6.792, 4.956, 7.521], [5.629, 3.757, 9.428], [0.239, 9.678, 4.842], [0.558, 7.185, 5.035], [3.434, 3.273, 5.032], [4.521, 4.039, 2.818], [2.157, 0.913, 6.173], [7.995, 0.658, 4.884], [8.398, 3.334, 6.034], [6.664, 2.2, 7.52], [4.067, 1.319, 3.407], [5.279, 6.362, 3.66], [6.198, 0.943, 2.073], [1.862, 4.64, 8.91]], "Si": [[4.84, 0.152, 2.563], [2.151, 6.885, 5.187], [3.452, 0.903, 7.167], [9.301, 2.13, 9.311], [2.012, 9.505, 1.447], [8.334, 4.484, 7.264], [4.343, 9.766, 9.596], [1.96, 6.658, 0.896], [6.466, 7.513, 3.509], [7.213, 7.507, 0.562], [3.587, 2.859, 3.44], [9.067, 6.581, 5.025], [4.005, 5.594, 2.974], [0.505, 4.343, 9.787], [5.739, 8.999, 7.211], [8.803, 9.463, 4.136], [4.476, 8.851, 5.171], [1.479, 9.488, 5.829], [9.311, 9.442, 0.778], [6.759, 0.579, 0.596], [2.706, 5.883, 8.238], [5.797, 5.253, 8.767], [0.924, 2.25, 2.032], [1.692, 8.883, 8.752], [2.43, 4.513, 5.364], [5.425, 2.395, 8.562]], "Ti": [[9.228, 6.642, 2.103], [9.43, 3.707, 4.452], [7.92, 1.174, 6.702]]}}, "structure_relaxed_by_dft": {"cubic_cell_side_angstrom": 10.025, "positions_angstrom": {"N": [[4.729, 0.104, 6.342], [0.903, 9.6, 0.076], [0.512, 5.669, 1.018], [8.397, 0.872, 0.25], [2.424, 5.794, 6.56], [8.828, 7.859, 0.279], [3.006, 9.999, 8.554], [9.11, 3.904, 8.779], [0.48, 2.729, 0.449], [3.743, 9.647, 1.208], [5.489, 1.006, 9.52], [8.056, 7.857, 4.463], [9.089, 5.434, 3.744], [2.802, 8.472, 5.195], [2.728, 5.697, 4.107], [5.335, 8.937, 3.637], [2.191, 7.255, 9.256], [7.321, 6.964, 2.141]], "O": [[5.495, 7.839, 6.05], [6.44, 8.956, 0.641], [3.994, 2.339, 7.725], [9.107, 9.279, 2.466], [0.952, 3.871, 5.299], [4.284, 5.656, 8.408], [0.986, 8.824, 7.266], [1.402, 0.704, 2.321], [9.344, 1.393, 7.868], [1.609, 7.967, 1.933], [7.274, 9.57, 7.314], [8.94, 5.826, 6.52], [2.197, 3.075, 2.613], [9.684, 2.554, 3.073], [3.384, 6.101, 1.519], [5.11, 8.549, 8.626], [6.459, 6.348, 9.718], [6.793, 4.988, 7.531], [5.63, 3.721, 9.416], [0.277, 9.671, 4.818], [0.582, 7.162, 5.049], [3.425, 3.257, 5.039], [4.506, 4.033, 2.819], [2.155, 0.909, 6.173], [8.01, 0.638, 4.851], [8.405, 3.339, 6.053], [6.652, 2.205, 7.484], [4.049, 1.311, 3.391], [5.298, 6.36, 3.614], [6.179, 0.959, 2.029], [1.834, 4.65, 8.96]], "Si": [[4.844, 0.163, 2.541], [2.181, 6.881, 5.207], [3.449, 0.902, 7.161], [9.296, 2.163, 9.333], [2.001, 9.53, 1.418], [8.325, 4.483, 7.278], [4.357, 9.715, 9.569], [1.945, 6.669, 0.91], [6.462, 7.522, 3.519], [7.202, 7.508, 0.532], [3.577, 2.856, 3.447], [9.095, 6.548, 5.059], [4.001, 5.589, 2.967], [0.466, 4.385, 9.847], [5.762, 9.006, 7.208], [8.835, 9.451, 4.141], [4.498, 8.872, 5.176], [1.498, 9.48, 5.837], [9.306, 9.425, 0.699], [6.748, 0.557, 0.56], [2.682, 5.869, 8.258], [5.782, 5.224, 8.78], [0.907, 2.258, 2.07], [1.698, 8.872, 8.737], [2.437, 4.511, 5.357], [5.416, 2.376, 8.532]], "Ti": [[9.228, 6.815, 2.174], [9.409, 3.727, 4.446], [7.93, 1.182, 6.699]]}}, "run_times": ["a learned potential's quench at 7 K/ps in LAMMPS, 4 melts to a run, 4 runs (398 to 403 atoms): 5,913 to 6,100 s each on 4 vCPUs (AMD EPYC).", "a learned potential's quench of 6 small cells in LAMMPS (78 atoms): 230 s on 4 vCPUs (AMD EPYC).", "r²SCAN relaxation, 6 runs (78 to 83 atoms): 22 to 74 s each on 16 vCPUs (AMD EPYC, Intel Xeon).", "r²SCAN single point, 6 runs (78 to 83 atoms): 6 to 10 s each on 16 vCPUs (AMD EPYC, Intel Xeon).", "HSE06 single point, 6 runs (78 to 83 atoms): 14 to 46 s each on 16 vCPUs (AMD EPYC, Intel Xeon)."]}